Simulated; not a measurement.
{"property": "local vibrational modes of a defect", "host": "monoclinic ZrO₂", "formula": "ZrO2", "defect": "N on a site of O paired with Si on a site of Zr", "symbol": "N_O–Si_Zr", "charge": "+3", "space_group_of_the_host": "P2_1/c", "series": ["Local modes of N on a site of O paired with another defect, in monoclinic ZrO₂", "Local modes of N_O–Si_Zr in monoclinic ZrO₂, by charge", "Local modes of N_O–Si_Zr(+3) across hosts"], "method": "Every value is calculated by DFT, and not measured, in the plane-wave PAW program VASP 6.6.1, and is in the meta-GGA r²SCAN unless it's under another method's name. The cell has 72 sites, on the lattice of r²SCAN in our DFT code, with one mean-value k-point, a cutoff of 500 eV and the PAW files N_GW_new, O_GW_new, Si and Zr_sv_GW. Its charge has a uniform background, and its forces no correction for that. Each run began with a rough one in PBEsol, from neutral atoms, whose mismatch in charge can set off a BRMIX warning there. The form and spin that it starts from were the lowest at this charge in HSE06, in a search of many sites, shapes and spins in our DFT code, on an earlier build, in which this charge is stable for some Fermi levels. That leaves out states whose carrier spreads into the host's bands. Such a search misses a lower form in about 4% of cases. r²SCAN relaxed that start, and moved each light atom (N#1 and Si#2) by ±0.02 Å along three axes. The other force constants began as the perfect supercell's in r²SCAN, with guessed springs for new bonds. Those that a local mode needs were then calculated, by further moves along it, until at least 95% of it lay along calculated moves. That analysis is by our own code. To compare methods, the screened hybrid HSE06 and the GGAs PBEsol and RPBE were each set to relax the defect in that cell, and to move it there along the highest of those modes, up to three (only the highest of a degenerate set), allowing for a small change in their shape. All keep that one lattice. Each method's own would change its values. There is no dispersion term, spin–orbit coupling, temperature or zero-point expansion of the lattice.", "lab_check": "For modes of heavier atoms, r²SCAN passed a check against 45 measured lines in semiconductors, with none in an oxide. It found no mode for one. Its harmonic values of the rest were 2.0% off on average and 9% at worst, and its changes between defects in one host were 8% off, with the right sign in 269 of the 270 that were over 3%. HSE06 was about 2% off, and PBEsol and RPBE 3 to 4% too low. Over both H and heavier atoms, 45 isotope shifts were 4.6% off. Most of the measured lines were read in abstracts, reviews and tables, and no mode in a gap of the host's bands was among them.", "known_error": "In 95 defects in oxides, nitrides and other crystals with wide gaps, a cell of about twice this size changed local modes by 0.5% on average and 2.6% at most, but for one that relaxed otherwise. A 2×2×2 k-mesh changed those of about 120 defects by 0.2% on average and 3% at most. Harder PAW files at 950 eV changed 115 defects' modes by 0.5% on average and 7% at most. Moving every atom changed three defects' by at most 0.2%. A mode near a band's edge can count as local in one cell and not in another, and one can be missed if it's weakly localised, above all in a gap, or if it lies mostly on a displaced neighbour. Under 1,000 cm⁻¹ HSE06's values, which come from its forces, are now and then rough. ", "definitions": "A local mode here lies outside the perfect crystal's phonon bands (over 1% above their top, or in a gap and 2.5% clear of them), and has at least 30% of its kinetic energy on the light atoms and their neighbours. The defect's other atoms may have modes of their own, which are given apart, and only where they were calculated and lie over 2% above the bands. The point group is that of the atoms within about 3 Å of the defect, to 0.05 Å. Modes that it makes degenerate are given as one, at their mean, since the cell's shape and its k-points can split them, and can lower the point group too. Wavenumbers are harmonic unless they're called anharmonic, and are for each element's commonest isotope. Whether a mode shows in infrared absorption or Raman scattering isn't calculated. A light atom's force constants and own wavenumbers are with every other atom held, along its three principal axes, and aren't lines of a spectrum. Its quartiles are those of the wavenumbers among which its kinetic energy along that axis is shared once all atoms move. Inside the host's bands these are rough, since they rest mostly on the perfect crystal's force constants, and are no sharp lines. A small v is a vacancy.", "structure_in_r²SCAN": {"shape": "One N lies between the sites, with 2 O at 1.41 to 1.45 Å, 1 Si at 1.82 Å and 1 Zr at 2.59 Å. One Si lies 0.75 Å from a 7-fold site of Zr, with 4 O at 1.71 to 1.81 Å and 1 N at 1.82 Å. A 3-fold site of O is empty, 1.58 Å from the N and 2.67 Å from the Si. Those two atoms are 1.82 Å apart.", "point_group": "C1", "atoms_Å": {"N#1": "0.000 0.000 0.000", "Si#2": "-1.720 0.436 -0.394", "O#3": "0.348 -1.051 -0.876", "O#4": "-0.067 -0.537 1.343", "O#5": "-1.758 1.670 -1.583", "O#6": "-2.558 -0.705 0.611", "O#7": "-2.050 1.699 0.818", "O#8": "-2.087 -0.667 -1.781", "Zr#9": "1.549 0.671 1.960"}, "largest_force_left_eV/Å": 0.003}, "electrons_in_r²SCAN": {"net_spin_μB": 0, "least_gap_within_one_spin_at_the_k_point_eV": 3.76, "energies_of_other_net_spins_above_it_unrelaxed_eV": {"2 μB": 4.03}}, "top_of_the_host's_phonon_bands_in_r²SCAN": "806 cm⁻¹, from the force constants of a perfect cell of 144 sites. Those lack the long-range field of the longest longitudinal optical waves, which may lie higher, or in a gap. Without that field a gap among the optical bands can also close, and a mode in it then isn't listed.", "local_modes": [{"r²SCAN_wavenumber_cm⁻¹": 1011, "degeneracy": 1, "lies": "25% above the host's phonon bands", "shares_of_its_kinetic_energy": {"N#1": 0.58, "O#3": 0.26, "O#4": 0.11, "Si#2": 0.03}, "moves_for_a_longest_of_1": {"N#1": "-0.56 0.82 -0.12", "Si#2": "0.17 -0.01 0.04", "O#3": "0.29 -0.52 -0.22", "O#4": "-0.01 -0.27 0.31"}, "changes_of_bonds_with_those_moves": {"N#1–O#3": 1.26, "N#1–O#4": 0.78, "N#1–Si#2": -0.92, "N#1–Zr#9": 0.2}, "isotopes_in_r²SCAN": [{"change": "¹⁵N in place of ¹⁴N at N#1", "wavenumber_cm⁻¹": 992, "shift_cm⁻¹": -19.6}, {"change": "³⁰Si in place of ²⁸Si at Si#2", "wavenumber_cm⁻¹": 1010, "shift_cm⁻¹": -1.1}, {"change": "¹⁸O in place of ¹⁶O at O#3", "wavenumber_cm⁻¹": 997, "shift_cm⁻¹": -14.1}], "by_method_cm⁻¹": {"r²SCAN": 1011, "HSE06": 1066, "PBEsol": 997, "RPBE": 981}, "methods'_range_as_%_of_their_mean": 8.4}], "light_atoms_in_r²SCAN": [{"atom": "N#1", "neighbours_Å": {"O#3": 1.412, "O#4": 1.448, "Si#2": 1.818, "Zr#9": 2.587}, "principal_axes": [{"axis": "-0.64 0.75 -0.16", "force_constant_eV/Å²": 36.2, "own_wavenumber_cm⁻¹": 839, "quartiles_cm⁻¹": [550, 1010, 1010]}, {"axis": "0.32 0.46 0.83", "force_constant_eV/Å²": 20.3, "own_wavenumber_cm⁻¹": 628, "quartiles_cm⁻¹": [360, 680, 800]}, {"axis": "0.70 0.48 -0.54", "force_constant_eV/Å²": 17.4, "own_wavenumber_cm⁻¹": 581, "quartiles_cm⁻¹": [410, 590, 700]}]}, {"atom": "Si#2", "neighbours_Å": {"O#5": 1.714, "O#6": 1.735, "O#7": 1.781, "O#8": 1.81, "N#1": 1.818}, "principal_axes": [{"axis": "-0.24 0.74 -0.63", "force_constant_eV/Å²": 37.1, "own_wavenumber_cm⁻¹": 601, "quartiles_cm⁻¹": [420, 580, 800]}, {"axis": "0.95 0.06 -0.29", "force_constant_eV/Å²": 30.2, "own_wavenumber_cm⁻¹": 541, "quartiles_cm⁻¹": [300, 520, 690]}, {"axis": "0.18 0.67 0.72", "force_constant_eV/Å²": 22.9, "own_wavenumber_cm⁻¹": 471, "quartiles_cm⁻¹": [350, 450, 550]}]}], "bonds_by_method_Å": {"mean from N#1 to O#3 and O#4": {"r²SCAN": 1.43, "HSE06": 1.41, "PBEsol": 1.422, "RPBE": 1.439}, "mean from Si#2 to O#5, O#6 and O#7": {"r²SCAN": 1.743, "HSE06": 1.742, "PBEsol": 1.755, "RPBE": 1.754}}, "host_crystal": {"primitive_cell_Å": ["5.1534 0.0000 -0.0098", "0.0000 5.2249 0.0000", "-0.8617 0.0000 5.2606"], "supercell_matrices": {"72 sites": [[-1, 1, 1], [-1, -1, 1], [1, 0, 2]]}}, "run_times": ["r²SCAN relaxation, force constants and local modes, in VASP, in the small cell (72 atoms): 2,203 s on 16 vCPUs (AMD EPYC).", "HSE06 relaxation and displacements, in VASP, in the small cell (72 atoms): 2,388 s on 32 vCPUs (AMD EPYC).", "PBEsol relaxation and displacements, in VASP, in the small cell (72 atoms): 593 s on 16 vCPUs (AMD EPYC).", "RPBE relaxation and displacements, in VASP, in the small cell (72 atoms): 401 s on 16 vCPUs (AMD EPYC).", "r²SCAN single point at another spin, in VASP, in the small cell (72 atoms): 281 s on 16 vCPUs (AMD EPYC)."]}